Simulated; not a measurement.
{"material": "Pnma Ru₄Si₃(001) on Fm-3m CeO₂(110)", "family": "metals on semiconductors and insulators", "design": {"substrate": "CeO2", "film": "Ru4Si3", "fit": 1}, "method": "One abrupt interface between two stoichiometric slabs in vacuum, at 0 K, with the film strained to the substrate. Indices are on the axes of each space group's standard setting. Each crystal was relaxed beforehand in r²SCAN+rVV10 in VASP. The learned potential PET-MAD ranked its faces and endings, and with D3 chose the arrangement, and but for magnetic metals and some other magnets set the film's thinning and inner displacements and each slab's far face, which DFT holds as they are. r²SCAN+rVV10 in our DFT code (PAW, 480 eV, dipole correction) relaxed up to 6 Å on each side of the interface, and the same atoms of each slab alone, for up to three pairs of endings. The values are those of the pair with the highest work of separation less the cost of its two cuts, which is the potential's less what the bare slabs gain in DFT. Band edges are those of the unstrained bulk crystals in HSE06, plus any spin–orbit shift from r²SCAN in VASP, lined up by the atoms' potentials in each slab's middle, and followed to the interface along any field there.", "check_against_measurements": {"summary": "The barriers were compared with published measurements on 249 pairs, whatever face was measured and with a pair's two barriers related by its measured gap, and were 0.45 eV off for electrons and 0.53 for holes (root mean square), with the largest misses on wide gaps. Their differences between two substrates under one metal beat predicting none, though for electrons only narrowly without the gaps of over 5 eV, but those between two metals on one substrate didn't: they were 0.44 eV off against 0.38, though 70% of those measured at 0.2 eV or more had the right sign. The works were compared with those of 62 pairs, mostly from liquid drops on ceramics or glass and then raised by 28% (the median by which the solid metals' calculated surface energies exceed their liquids' measured surface tensions), and were 0.76 J/m² too high on average, most of all on nitrides, SiC and diamond, and their differences were worse than predicting none (1.04 against 0.54 J/m²). The dipole is unchecked. Where two metals' barriers were calculated to differ by 0.65 eV or more, the measured difference was typically a third of that, so a ranking of metals is the calculation's, and may not hold in real contacts. The 25 electron barriers that were calculated at 0.6 eV or less, with 1.5 eV or more for holes, were 0.5 eV too low on average. About a fifth of the library was added after this comparison: most of its magnets, ordered alloys and semimetals, every crystal of over 24 atoms, and those with Pr, Nd or a noble gas. Eleven electron barriers with those metals, seven of them Cr's, were then 0.77 eV off, or 0.43 without Cr on BN, which was 2.2 eV too low. Three more were stopped unfinished.", "properties": {"electron barrier": {"bar": "missed, with an error in a change of substrate of 0.63 eV, against a bar of 0.40 and 1.31 for predicting no change", "least_change_taken_as_resolved": "0.65 eV"}, "hole barrier": {"bar": "missed, with an error in a change of substrate of 0.80 eV, against a bar of 0.40 and 1.71 for predicting no change", "least_change_taken_as_resolved": "0.8 eV"}}, "failed": {"a barrier's change between two metals on one substrate": "an error of 0.44 eV, against a bar of 0.40 and 0.38 for predicting no change", "work of separation": "an error in a change of 1.04 J/m², against a bar of 0.45 and 0.54 for predicting no change"}}, "known_limit": "Against measurements of liquid metals on crystals with a gap, this method's works of separation did worse than predicting no change. They are those of ideal, clean faces, and can be many times the measured ones, above all on diamond, SiC and nitrides.", "warnings": ["Only those faces of Ru₄Si₃ that have small cells were tried, so it may have one of lower energy.", "Nothing tests how far the two crystals would react in time, or whether this interface could be grown. Other faces, endings or oxygen contents can give very different values."], "caution": "Some of these results are doubtful; see the notes after them.", "substrate": {"formula": "CeO2", "space_group": "Fm-3m", "lattice_lengths_A": [5.422, 5.422, 5.422], "face": "(110)", "cells_in_the_ending": 1, "outer_planes_before_relaxing": "CeO₂, CeO₂ at 1.9 Å", "on_the_relaxed_bare_face": "each element's outermost atom lies at a depth of 0.0 Å for O and 0.1 Å for Ce", "hse06_gap_eV": 3.48, "r2scan_rvv10_gap_without_spin_orbit_coupling_eV": 2.23, "spin_orbit_coupling_included": true, "bare_ionisation_energy_eV": 6.04, "bare_electron_affinity_eV": 2.57}, "film": {"formula": "Ru4Si3", "space_group": "Pnma", "lattice_lengths_A": [5.172, 4.007, 17.111], "face": "(001)", "cells_in_the_ending": 1, "outer_planes_before_relaxing": "RuSi, RuSi at 1.1 Å, RuSi at 2.4 Å", "on_the_relaxed_bare_face": "each element's outermost atom lies at a depth of 0.0 Å for Si and 0.1 Å for Ru", "note": "The lattice lengths are the unstrained crystal's, and the bare levels the strained film's.", "bare_work_function_eV": 4.72}, "fit": "1 cell of Ru₄Si₃(001) on 1 of CeO₂(110), with [010] along [1-10], in 20.8 Å² and 58 atoms; the film is strained by +4.8% and −4.3% in the plane and +0.6% along its normal", "values": {"electron_barrier_eV": 0.75, "hole_barrier_eV": 2.73, "work_of_separation_J_per_m2": 2.86, "shortest_distance_across_A": 1.69, "interface_dipole_eV": 1.4}, "standard_errors": {"work_of_separation_J_per_m2": 0.04, "electron_barrier_eV": 0.2, "hole_barrier_eV": 0.2, "interface_dipole_eV": 0.23, "shortest_distance_across_A": 0.01}, "definitions": {"electron_barrier_eV": "The substrate's conduction edge less the Fermi level.", "hole_barrier_eV": "The Fermi level less the substrate's valence edge.", "work_of_separation_J_per_m2": "The energy to part the interface into two relaxed slabs, with the film still strained.", "shortest_distance_across_A": "The shortest distance between an atom of the substrate and one of the film.", "interface_dipole_eV": "How far joining raises the film's levels against the substrate's, from where a common vacuum level puts them.", "standard_errors": "Rough allowances for tied endings, a field in a slab, charge in r²SCAN's bands or a semimetal's gap on the k-mesh. They aren't statistical, and leave out the method's own error."}, "search": ["the learned potential PET-MAD, with D3's dispersion, relaxed 30 placings of 3 pairs of endings, and has a work of separation of 3.04 J/m² for this one", "CeO₂ ends, before relaxing and in one cell of its face, in CeO₂, CeO₂ at 1.9 Å", "Ru₄Si₃ ends, before relaxing and in one cell of its face, in RuSi, RuSi at 1.1 Å, RuSi at 2.4 Å"], "other_endings": ["in the same DFT with Ru₄Si₃ ending in RuSi, Ru at 1.0 Å, Si at 1.5 Å, Ru at 2.3 Å, which ranks 0.08 J/m² behind: electron barrier 0.75 eV, hole barrier 2.73 eV, dipole +1.19 eV and work of separation 2.79 J/m², with a bare work function of 4.50 eV for Ru₄Si₃ and Si–O nearest across (its joined cell's furthest atom, of O, moved 0.18 Å; less sure, for charge in r²SCAN's own bands)", "in the same DFT with Ru₄Si₃ ending in RuSi, RuSi at 1.3 Å, RuSi at 2.4 Å, which ranks 0.30 J/m² behind: electron barrier 0.75 eV, hole barrier 2.73 eV, dipole +1.29 eV and work of separation 2.67 J/m², with a bare work function of 4.60 eV for Ru₄Si₃ and Si–O nearest across (its joined cell's furthest atom, of Si, moved 0.41 Å; less sure, for charge in r²SCAN's own bands)", "another pair of endings ties with the first, in this ranking or in the potential's alone, so its values could have come first"], "bonding": "shortest distance across 1.69 Å (Si–O, the film's atom first); contacts within 1.17 times their covalent radii and 0.7 Å of both atoms' shortest: Si–O 4.8 per nm² at 1.69 Å, Ru–O 4.8 per nm² at 2.08 Å, Ru–Ce 4.8 per nm² at 3.17 Å", "structure": {"cell_A": [[3.834, 0.0, 0.0], [0.0, 5.422, 0.0], [0.0, 0.0, 50.4]], "symbols": "Ce O O Ce O O Ce O O Ce O O Ce O O Ce O O Ce O O Ce O O Ce O O Ce O O Si Ru Ru Si Ru Ru Si Ru Ru Si Si Ru Ru Si Si Ru Ru Si Ru Ru Si Ru Ru Si Si Ru Ru Si", "substrate_atoms": 30, "positions_from_the_learned_potential_A": [[1.92, 2.71, 7.82], [3.83, 3.99, 7.7], [0.0, 1.42, 7.69], [0.0, 5.42, 9.46], [1.92, 1.36, 9.57], [1.92, 4.06, 9.57], [1.92, 2.71, 11.53], [3.83, 4.06, 11.48], [0.0, 1.35, 11.48], [3.83, 0.0, 13.39], [1.92, 1.36, 13.39], [1.92, 4.07, 13.39], [1.92, 2.71, 15.31], [3.83, 4.07, 15.31], [0.0, 1.36, 15.31], [0.0, 0.0, 17.23], [1.92, 1.36, 17.23], [1.92, 4.07, 17.23], [1.92, 2.71, 19.14], [0.0, 4.07, 19.14], [3.83, 1.36, 19.14], [3.83, 5.42, 21.01], [1.92, 1.37, 21.1], [1.92, 4.07, 21.08], [1.92, 2.72, 22.96], [0.0, 4.02, 22.99], [0.0, 1.32, 23.05], [3.83, 5.37, 24.83], [1.92, 1.45, 25.09], [1.92, 4.16, 24.93], [3.83, 4.95, 42.71], [3.83, 2.48, 42.57], [1.91, 0.5, 41.8], [1.91, 2.88, 41.24], [3.83, 4.23, 40.43], [3.83, 1.53, 40.01], [1.91, 0.17, 39.37], [1.91, 3.22, 38.74], [3.83, 5.15, 37.83], [3.83, 2.27, 37.73], [1.91, 4.31, 36.55], [1.91, 1.4, 36.42], [3.83, 3.32, 35.5], [3.83, 0.41, 35.37], [1.91, 2.44, 34.19], [1.91, 4.99, 34.09], [3.83, 1.5, 33.19], [3.83, 4.52, 32.59], [1.92, 3.19, 31.88], [1.92, 0.48, 31.46], [3.83, 1.79, 30.7], [3.83, 4.2, 30.15], [1.91, 2.31, 29.31], [1.91, 5.19, 29.19], [3.83, 3.07, 27.86], [3.83, 0.67, 27.91], [1.91, 4.07, 27.01], [1.92, 1.62, 26.77]], "relaxed_positions_A": [[1.92, 2.71, 7.82], [3.83, 3.99, 7.7], [0.0, 1.42, 7.69], [0.0, 5.42, 9.46], [1.92, 1.36, 9.57], [1.92, 4.06, 9.57], [1.92, 2.71, 11.53], [3.83, 4.06, 11.48], [0.0, 1.35, 11.48], [3.83, 0.0, 13.39], [1.92, 1.36, 13.39], [1.92, 4.07, 13.39], [1.92, 2.71, 15.31], [3.83, 4.07, 15.31], [0.0, 1.36, 15.31], [0.0, 0.0, 17.23], [1.92, 1.36, 17.23], [1.92, 4.07, 17.23], [1.92, 2.71, 19.14], [0.0, 4.07, 19.14], [3.83, 1.36, 19.14], [3.83, 5.42, 21.03], [1.92, 1.37, 21.09], [1.92, 4.07, 21.08], [1.92, 2.72, 22.97], [-0.0, 4.03, 22.99], [-0.0, 1.33, 23.04], [3.83, 5.36, 24.82], [1.92, 1.44, 25.08], [1.92, 4.14, 24.95], [3.83, 4.94, 42.76], [3.83, 2.47, 42.62], [1.91, 0.49, 41.85], [1.91, 2.87, 41.29], [3.83, 4.23, 40.49], [3.83, 1.52, 40.07], [1.91, 0.16, 39.43], [1.91, 3.21, 38.79], [3.83, 5.14, 37.88], [3.83, 2.27, 37.79], [1.91, 4.3, 36.6], [1.91, 1.39, 36.48], [3.83, 3.31, 35.55], [3.83, 0.4, 35.42], [1.91, 2.43, 34.24], [1.91, 4.98, 34.14], [3.83, 1.49, 33.24], [3.83, 4.51, 32.65], [1.92, 3.18, 31.94], [1.92, 0.47, 31.49], [3.83, 1.83, 30.79], [3.83, 4.2, 30.16], [1.92, 2.28, 29.34], [1.92, 5.2, 29.21], [3.83, 3.01, 27.9], [3.83, 0.64, 27.91], [1.92, 4.06, 27.03], [1.92, 1.61, 26.75]], "largest_force_eV_per_A": 0.022}, "notes_on_the_results": {"warnings": ["The Fermi level has reached r²SCAN's own conduction band, whose carriers hold it back, so the barriers are less sure. The edges are read just behind the relaxed atoms."]}, "run_times": ["structure search with the learned potential PET-MAD and D3 (58 atoms): 133 s on 16 vCPUs (Intel Xeon).", "r²SCAN+rVV10 potentials and edges of a bulk crystal in our DFT code (3 atoms): 14 s on 16 vCPUs (AMD EPYC).", "HSE06 band edges of a bulk crystal in our DFT code (3 atoms): 74 s on 16 vCPUs (AMD EPYC).", "r²SCAN+rVV10 relaxation of a slab in our DFT code, 4 runs (30 to 58 atoms): 128 to 5,810 s each on 16 vCPUs (AMD EPYC).", "r²SCAN+rVV10 single point of a slab in our DFT code, 4 runs (30 to 58 atoms): 91 to 1,040 s each on 16 vCPUs (AMD EPYC).", "r²SCAN+rVV10 relaxation of a slab in our DFT code, 3 runs (28 atoms): 54 to 70 s each on 16 vCPUs (AMD EPYC, Intel Xeon).", "r²SCAN+rVV10 single point of a slab in our DFT code, 3 runs (28 atoms): 39 to 42 s each on 16 vCPUs (Intel Xeon)."]}